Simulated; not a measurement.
{"property": "ideal tensile strength", "host": "TaAl3", "host_structure": "D0₂₂", "load": "tension along [0 0 1]", "series": ["Ideal strengths of D0₂₂ TaAl3", "The ideal strength of D0₂₂ crystals in tension along [0 0 1]"], "definition": "The crystal is stretched along [0 0 1], which is z, with its atoms and the other five stresses relaxed. The x axis is along [1 0 0]. The ideal strength is the first peak of the true stress against the engineering strain, along a path that keeps the cell's periodicity and the symmetry that the load leaves. It is an upper bound for a crystal with no defects, and real ones usually fail far below it.", "method": "r²SCAN, PBEsol and RPBE each relaxed the crystal and followed its own path, in VASP 6.6.1 (a patched build), in a cell of 4 atoms with 3,087 k-points and Methfessel–Paxton smearing of 0.2 eV. All values are from plane waves to 600 eV and the PAW datasets Ta_sv_GW and Al. Stresses were corrected for the basis's Pulay stress. An optimiser of ours relaxed whatever the load's symmetry leaves free, until what was left should change the stress by about 1% or 0.02 GPa, though a point, even the peak, can be some 6% high where the crystal is about to give way. The highest point was then nudged, within that symmetry, and relaxed again more tightly. A fall of under 2% or 0.12 GPa isn't counted as a peak. The peak is the highest calculated point, so its strain can be off by half a step, and its stress can be about 2% low. The runs had no spin, and at the highest stress a start from parallel moments found no lower state. r²SCAN's path was tested near its highest stress, and further back if it was unstable there. The test took the phonons by finite displacements (Phonopy), at the 8 wavevectors of a supercell of 32 atoms with 128 k-points, and long waves in every direction from the elastic constants under that stress. It misses instabilities at other wavevectors, and any that has healed by that strain. Wavevectors are in the conventional cell's reciprocal vectors. There is no spin–orbit coupling, zero-point motion or temperature.", "known_errors": "On the cases calculated so far, the main method missed its check against published measurements, most of them taken from abstracts or at second hand: the limit in tension should be at least the strength of the best whiskers, nanowires and sheets, and was 2.4 times that at the median of 31 axes. But it was over 10% below in 5, mostly fcc metals along [1 1 0], whose measurements are themselves doubtful. Over all, the order was right in 84% of the pairs whose measurements differ by over 30%. In a sample of cases, a finer k-mesh with less smearing moved most peaks by under 1%, but several metals' by up to 7%. Where a curve pauses, the mesh can also decide whether that pause counts as the first peak, and so change the value severalfold. Single points in a second code, our DFT code, on the same structures gave most peak stresses within 2%, and all over 1 GPa within 6%. A metal's first slope is less certain than its peak. ", "peak_stress_GPa": {"r2SCAN": 33.3, "PBEsol": 31.6, "RPBE": 28.2}, "agreement": "The methods span 5.1 GPa, or 16% of their mean size.", "strain_at_the_peak_percent": {"r2SCAN": 25.0, "PBEsol": 25.0, "RPBE": 25.0}, "how_the_path_ends": {"r2SCAN, PBEsol and RPBE": "The stress passes through a smooth peak."}, "earlier_instability": "In r²SCAN the path becomes unstable at about 15.4% strain and 29.4 GPa, which is 88% of its highest stress, by a soft phonon at q = (0.5, 0.5, 0). Beyond that the crystal would leave this path. It may fail there, or turn into a less symmetric form that carries more, which wasn't followed.", "peak_stress_over_modulus_under_this_load_r2SCAN": 0.117, "unstrained_crystal": {"space_group": "I4/mmm (139)", "conventional_cell_to_which_the_indices_refer": {"r2SCAN": {"a_ang": 3.833, "c_ang": 8.496}, "PBEsol": {"a_ang": 3.83, "c_ang": 8.503}, "RPBE": {"a_ang": 3.882, "c_ang": 8.61}}, "modulus_under_this_load_from_the_elastic_constants_r2SCAN_GPa": 284, "the_same_from_a_parabola_through_the_path's_first_three_points_r2SCAN_GPa": 283, "structure_r2SCAN": {"cell_ang": [[-1.916, 1.916, 4.248], [1.916, -1.916, 4.248], [1.916, 1.916, -4.248]], "atoms_ang": ["Ta 0.000 0.000 0.000", "Al 0.000 0.000 4.248", "Al 0.000 1.916 2.124", "Al 1.916 0.000 2.124"]}}, "path_r2SCAN": {"columns": ["strain_percent", "stress_GPa", "energy_meV_per_atom", "volume_change_percent", "strain_along_x_percent", "strain_along_y_percent", "the_Ta–Al_bond_that_stretches_most_ang"], "rows": ["0.0 | 0.01 | 0.0 | 0.0 | 0.0 | 0.0 | 2.861", "1.0 | 2.8 | 1.4 | 0.7 | -0.2 | -0.2 | 2.875", "2.5 | 6.78 | 8.4 | 1.8 | -0.4 | -0.4 | 2.896", "5.0 | 12.8 | 32.2 | 3.6 | -0.6 | -0.6 | 2.932", "7.5 | 18.1 | 69.5 | 5.6 | -0.9 | -0.9 | 2.97", "10.0 | 22.6 | 118.3 | 7.7 | -1.1 | -1.1 | 3.009", "12.5 | 26.2 | 176.7 | 9.8 | -1.2 | -1.2 | 3.049", "15.0 | 29.0 | 242.4 | 12.0 | -1.3 | -1.3 | 3.089", "17.5 | 31.0 | 313.6 | 14.1 | -1.5 | -1.5 | 3.129", "20.0 | 32.3 | 388.6 | 16.2 | -1.6 | -1.6 | 3.171", "22.5 | 33.1 | 465.7 | 18.3 | -1.7 | -1.7 | 3.212", "25.0 | 33.3 | 543.7 | 20.5 | -1.8 | -1.8 | 3.254", "27.5 | 33.0 | 621.5 | 22.7 | -1.9 | -1.9 | 3.297", "30.0 | 32.3 | 698.0 | 24.9 | -2.0 | -2.0 | 3.339"]}, "tests_of_stability_r2SCAN": {"columns": ["strain_percent", "lowest_phonon", "stiffness_of_the_softest_long_wave_GPa"], "rows": ["12.5 | 1.72 THz at q = (0.5, 0.5, 0) | 43.7", "15.0 | 0.63 THz at q = (0.5, 0.5, 0) | 35.6", "17.5 | 1.37i THz at q = (0.5, 0.5, 0) | 27.5", "20.0 | 2.06i THz at q = (0.5, 0.5, 0) | 13.2"]}, "path_PBEsol_strain_percent_and_stress_GPa": "0.0 -0.01; 1.0 2.66; 2.5 6.47; 5.0 12.3; 7.5 17.3; 10.0 21.5; 12.5 24.9; 15.0 27.5; 17.5 29.4; 20.0 30.7; 22.5 31.4; 25.0 31.6; 27.5 31.4; 30.0 30.9", "path_RPBE_strain_percent_and_stress_GPa": "0.0 0.01; 1.0 2.45; 2.5 5.95; 5.0 11.2; 7.5 15.8; 10.0 19.6; 12.5 22.6; 15.0 24.9; 17.5 26.6; 20.0 27.6; 22.5 28.1; 25.0 28.2; 27.5 27.9; 30.0 27.3", "at_the_highest_stress_r2SCAN": {"space_group": "I4/mmm (139)", "stresses_xx_yy_zz_yz_xz_xy_GPa_tension_positive": [0.01, 0.01, 33.3, 0.0, 0.0, 0.0], "bonds_in_the_cell_with_their_lengths_unstrained_and_here_ang": ["8 Ta–Al: 2.86 to 3.25", "8 Al–Al: 2.86 to 3.25", "4 Ta–Al: 2.71 to 2.66", "4 Al–Al: 2.71 to 2.66"], "structure": {"cell_ang": [[-1.882, 1.882, 5.31], [1.882, -1.882, 5.31], [1.882, 1.882, -5.31]], "atoms_ang": ["Ta 0.000 0.000 0.000", "Al 0.000 0.000 5.310", "Al 0.000 1.882 2.655", "Al 1.882 0.000 2.655"]}}, "run_times": ["r²SCAN relaxation of the crystal, in VASP (4 atoms): 631 s on 16 vCPUs (AMD EPYC).", "r²SCAN relaxations along the path, in VASP, 2 runs (4 atoms): 646 to 1,308 s each on 16 vCPUs (Intel Xeon).", "r²SCAN single point at the peak, and a trial of moments, in VASP (4 atoms): 697 s on 16 vCPUs (AMD EPYC).", "r²SCAN phonons and stiffness of the unstrained crystal, in VASP (32 atoms): 1,838 s on 32 vCPUs (Intel Xeon).", "r²SCAN phonons and stiffness of the strained crystal, in VASP, 4 runs (32 atoms): 2,071 to 3,139 s each on 32 vCPUs (AMD EPYC, Intel Xeon).", "PBEsol relaxation of the crystal, in VASP (4 atoms): 64 s on 16 vCPUs (AMD EPYC).", "PBEsol relaxations along the path, in VASP (4 atoms): 567 s on 16 vCPUs (AMD EPYC).", "RPBE relaxation of the crystal, in VASP (4 atoms): 93 s on 16 vCPUs (AMD EPYC).", "RPBE relaxations along the path, in VASP (4 atoms): 876 s on 16 vCPUs (AMD EPYC)."]}